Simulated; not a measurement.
{"material": "Pm-3m VIr₃(100) on Cmcm Sr₂Ta₂O₇(010)", "family": "metals on semiconductors and insulators", "design": {"substrate": "Sr2Ta2O7", "film": "VIr3", "fit": 1}, "method": "One abrupt interface between two stoichiometric slabs in vacuum, at 0 K, with the film strained to the substrate. Indices are on the axes of each space group's standard setting. Each crystal was relaxed beforehand in r²SCAN+rVV10 in VASP. The learned potential PET-MAD ranked its faces and endings, and with D3 chose the arrangement, and but for magnetic metals and some other magnets set the film's thinning and inner displacements and each slab's far face, which DFT holds as they are. r²SCAN+rVV10 in our DFT code (PAW, 480 eV, dipole correction) relaxed up to 6 Å on each side of the interface, and the same atoms of each slab alone, for up to three pairs of endings. The values are those of the pair with the highest work of separation less the cost of its two cuts, which is the potential's less what the bare slabs gain in DFT. Band edges are those of the unstrained bulk crystals in HSE06, plus any spin–orbit shift from r²SCAN in VASP, lined up by the atoms' potentials in each slab's middle, and followed to the interface along any field there.", "check_against_measurements": {"summary": "The barriers were compared with published measurements on 249 pairs, whatever face was measured and with a pair's two barriers related by its measured gap, and were 0.45 eV off for electrons and 0.53 for holes (root mean square), with the largest misses on wide gaps. Their differences between two substrates under one metal beat predicting none, though for electrons only narrowly without the gaps of over 5 eV, but those between two metals on one substrate didn't: they were 0.44 eV off against 0.38, though 70% of those measured at 0.2 eV or more had the right sign. The works were compared with those of 62 pairs, mostly from liquid drops on ceramics or glass and then raised by 28% (the median by which the solid metals' calculated surface energies exceed their liquids' measured surface tensions), and were 0.76 J/m² too high on average, most of all on nitrides, SiC and diamond, and their differences were worse than predicting none (1.04 against 0.54 J/m²). The dipole is unchecked. Where two metals' barriers were calculated to differ by 0.65 eV or more, the measured difference was typically a third of that, so a ranking of metals is the calculation's, and may not hold in real contacts. The 25 electron barriers that were calculated at 0.6 eV or less, with 1.5 eV or more for holes, were 0.5 eV too low on average. About a fifth of the library was added after this comparison: most of its magnets, ordered alloys and semimetals, every crystal of over 24 atoms, and those with Pr, Nd or a noble gas. Eleven electron barriers with those metals, seven of them Cr's, were then 0.77 eV off, or 0.43 without Cr on BN, which was 2.2 eV too low. Three more were stopped unfinished.", "properties": {"electron barrier": {"bar": "missed, with an error in a change of substrate of 0.63 eV, against a bar of 0.40 and 1.31 for predicting no change", "least_change_taken_as_resolved": "0.65 eV"}, "hole barrier": {"bar": "missed, with an error in a change of substrate of 0.80 eV, against a bar of 0.40 and 1.71 for predicting no change", "least_change_taken_as_resolved": "0.8 eV"}}, "failed": {"a barrier's change between two metals on one substrate": "an error of 0.44 eV, against a bar of 0.40 and 0.38 for predicting no change", "work of separation": "an error in a change of 1.04 J/m², against a bar of 0.45 and 0.54 for predicting no change"}}, "known_limit": "Against measurements of liquid metals on crystals with a gap, this method's works of separation did worse than predicting no change. They are those of ideal, clean faces, and can be many times the measured ones, above all on diamond, SiC and nitrides. Our DFT code often warns that a k-mesh, which is shifted off Γ, lacks the crystal's symmetry. For 107 bulk crystals with that warning, the HSE06 gaps were within 0.1 eV of VASP's. Its effect on the slabs is untested.", "warnings": ["Nothing tests how far the two crystals would react in time, or whether this interface could be grown. Other faces, endings or oxygen contents can give very different values."], "caution": "Some of these results are doubtful; see the notes after them.", "substrate": {"formula": "Sr2Ta2O7", "space_group": "Cmcm", "lattice_lengths_A": [3.955, 27.185, 5.689], "face": "(010)", "cells_in_the_ending": 1, "outer_planes_before_relaxing": "SrO₂, TaO at 1.6 Å", "on_the_relaxed_bare_face": "each element's outermost atom lies at a depth of 0.0 Å for O, 0.5 Å for Sr and 1.2 Å for Ta", "hse06_gap_eV": 4.36, "r2scan_rvv10_gap_without_spin_orbit_coupling_eV": 3.43, "spin_orbit_coupling_included": true, "bare_ionisation_energy_eV": 7.56, "bare_electron_affinity_eV": 3.21}, "film": {"formula": "VIr3", "space_group": "Pm-3m", "lattice_lengths_A": [3.8, 3.8, 3.8], "face": "(100)", "cells_in_the_ending": 1, "outer_planes_before_relaxing": "VIr, Ir₂ at 1.9 Å", "on_the_relaxed_bare_face": "each element's outermost atom lies at a depth of 0.0 Å for Ir and 0.1 Å for V", "note": "The lattice lengths are the unstrained crystal's, and the bare levels the strained film's.", "bare_work_function_eV": 5.19}, "fit": "3 cells of VIr₃(100) on 2 of Sr₂Ta₂O₇(010), with [010] along [100], in 45.0 Å² and 136 atoms; the film is strained by +4.1% and −0.2% in the plane and −1.1% along its normal", "values": {"electron_barrier_eV": 0.05, "hole_barrier_eV": 4.31, "work_of_separation_J_per_m2": 1.59, "shortest_distance_across_A": 1.92, "interface_dipole_eV": 1.94}, "standard_errors": {"electron_barrier_eV": 0.2, "hole_barrier_eV": 0.2, "interface_dipole_eV": 0.2}, "definitions": {"electron_barrier_eV": "The substrate's conduction edge less the Fermi level.", "hole_barrier_eV": "The Fermi level less the substrate's valence edge.", "work_of_separation_J_per_m2": "The energy to part the interface into two relaxed slabs, with the film still strained.", "shortest_distance_across_A": "The shortest distance between an atom of the substrate and one of the film.", "interface_dipole_eV": "How far joining raises the film's levels against the substrate's, from where a common vacuum level puts them.", "standard_errors": "Rough allowances for tied endings, a field in a slab, charge in r²SCAN's bands or a semimetal's gap on the k-mesh. They aren't statistical, and leave out the method's own error."}, "search": ["the learned potential PET-MAD, with D3's dispersion, relaxed 32 placings of 2 pairs of endings, and has a work of separation of 1.73 J/m² for this one", "Sr₂Ta₂O₇ ends, before relaxing and in one cell of its face, in SrO₂, TaO at 1.6 Å", "VIr₃ ends, before relaxing and in one cell of its face, in VIr, Ir₂ at 1.9 Å"], "other_endings": ["in the same DFT with VIr₃ ending in Ir₂, VIr at 1.9 Å, which ranks 0.77 J/m² behind: electron barrier 0.25 eV, hole barrier 4.10 eV, dipole +1.73 eV and work of separation 0.85 J/m², with a bare work function of 5.19 eV for VIr₃ and Ir–O nearest across (its joined cell's furthest atom, of Sr, moved 0.68 Å; less sure, for charge in r²SCAN's own bands)"], "bonding": "shortest distance across 1.92 Å (V–O, the film's atom first); contacts within 1.17 times their covalent radii and 0.7 Å of both atoms' shortest: V–O 8.9 per nm² at 1.92–2.19 Å, Ir–O 4.4 per nm² at 2.16 Å, Ir–Ta 2.2 per nm² at 2.74 Å", "structure": {"cell_A": [[3.955, 0.0, 0.0], [0.0, 11.379, 0.0], [0.0, 0.0, 53.76]], "symbols": "Sr O O Ta O O O Ta Sr O O O O Sr Ta O O O Ta O O Sr Sr O O Ta O O O Ta Sr O O O O Sr Ta O O O Ta O O Sr Sr O O Ta O O O Ta Sr O O O O Sr Ta O O O Ta O O Sr Sr O O Ta O O O Ta Sr O O O O Sr Ta O O O Ta O O Sr Ir Ir V Ir Ir Ir V Ir Ir Ir V Ir Ir Ir V Ir Ir Ir V Ir Ir Ir V Ir Ir Ir V Ir Ir Ir V Ir Ir Ir V Ir Ir Ir V Ir Ir Ir V Ir Ir Ir V Ir", "substrate_atoms": 88, "positions_from_the_learned_potential_A": [[0.0, 4.26, 7.71], [1.98, 2.86, 7.2], [1.98, 11.35, 7.21], [1.98, 1.42, 8.32], [0.0, 1.42, 8.68], [1.97, 2.82, 10.04], [1.98, 0.03, 10.05], [1.98, 4.27, 11.27], [0.01, 1.42, 11.29], [0.0, 4.27, 11.48], [1.98, 2.84, 12.76], [1.98, 0.0, 12.76], [3.95, 1.42, 14.05], [3.95, 4.27, 14.22], [1.98, 1.42, 14.26], [1.98, 2.89, 15.47], [1.98, 5.64, 15.47], [3.95, 4.27, 16.83], [1.98, 4.27, 17.12], [1.98, 2.91, 18.39], [1.98, 5.63, 18.39], [3.95, 1.42, 18.55], [1.98, 4.27, 20.57], [0.0, 2.78, 20.73], [0.0, 0.06, 20.73], [0.0, 1.42, 22.01], [1.98, 1.42, 22.29], [3.95, 2.8, 23.65], [3.95, 0.05, 23.65], [0.0, 4.27, 24.86], [1.98, 1.42, 24.9], [1.98, 4.27, 25.08], [0.0, 2.84, 26.36], [0.0, 0.0, 26.36], [1.98, 1.41, 27.72], [1.98, 4.27, 27.95], [0.01, 1.47, 27.78], [0.0, 2.85, 29.1], [0.0, 5.68, 29.1], [2.06, 4.27, 30.47], [0.0, 4.27, 31.12], [0.25, 2.43, 31.67], [0.25, 6.1, 31.66], [2.14, 1.43, 30.68], [0.0, 9.95, 7.71], [1.98, 8.55, 7.2], [1.98, 5.66, 7.21], [1.98, 7.11, 8.32], [0.0, 7.11, 8.68], [1.97, 8.51, 10.04], [1.98, 5.72, 10.05], [1.98, 9.96, 11.27], [0.01, 7.11, 11.29], [0.0, 9.96, 11.48], [1.98, 8.53, 12.76], [1.98, 5.69, 12.76], [3.95, 7.11, 14.05], [3.95, 9.96, 14.22], [1.98, 7.11, 14.26], [1.98, 8.58, 15.47], [1.98, 11.33, 15.47], [3.95, 9.96, 16.83], [1.98, 9.96, 17.12], [1.98, 8.6, 18.39], [1.98, 11.32, 18.39], [3.95, 7.11, 18.55], [1.98, 9.96, 20.57], [0.0, 8.47, 20.73], [0.0, 5.75, 20.73], [0.0, 7.11, 22.01], [1.98, 7.11, 22.29], [3.95, 8.49, 23.65], [3.95, 5.74, 23.65], [0.0, 9.96, 24.86], [1.98, 7.11, 24.9], [1.98, 9.96, 25.08], [0.0, 8.53, 26.36], [0.0, 5.69, 26.36], [1.98, 7.12, 27.72], [1.98, 9.96, 27.73], [0.01, 7.06, 27.78], [3.91, 8.51, 29.13], [3.91, 0.02, 29.13], [1.91, 9.96, 30.31], [3.94, 9.95, 30.62], [3.68, 8.67, 31.99], [3.68, 11.24, 31.99], [2.14, 7.09, 30.68], [0.46, 0.48, 46.52], [2.45, 2.37, 46.56], [0.47, 2.37, 44.88], [2.43, 0.47, 44.78], [0.46, 0.47, 42.87], [2.44, 2.37, 42.88], [0.46, 2.37, 41.03], [2.44, 0.47, 41.03], [0.46, 0.47, 39.15], [2.44, 2.37, 39.15], [0.45, 2.36, 37.33], [2.44, 0.47, 37.27], [0.5, 0.48, 35.37], [2.45, 2.37, 35.38], [0.44, 2.45, 33.56], [2.44, 0.47, 33.59], [0.46, 8.06, 46.52], [2.45, 9.95, 46.56], [0.47, 9.96, 44.88], [2.43, 8.06, 44.78], [0.46, 8.06, 42.87], [2.44, 9.95, 42.88], [0.46, 9.95, 41.03], [2.44, 8.06, 41.03], [0.46, 8.06, 39.15], [2.44, 9.95, 39.15], [0.46, 9.95, 37.31], [2.44, 8.05, 37.27], [0.5, 8.04, 35.37], [2.44, 9.95, 35.39], [0.46, 9.95, 33.53], [2.44, 8.05, 33.59], [0.46, 4.27, 46.52], [2.45, 6.16, 46.56], [0.47, 6.16, 44.88], [2.43, 4.26, 44.78], [0.46, 4.26, 42.87], [2.44, 6.16, 42.88], [0.46, 6.16, 41.03], [2.44, 4.26, 41.03], [0.46, 4.26, 39.15], [2.44, 6.16, 39.15], [0.45, 6.16, 37.33], [2.43, 4.26, 37.28], [0.46, 4.26, 35.41], [2.45, 6.16, 35.38], [0.44, 6.07, 33.56], [2.45, 4.26, 33.54]], "relaxed_positions_A": [[0.0, 4.26, 7.71], [1.98, 2.86, 7.2], [1.98, 11.35, 7.21], [1.98, 1.42, 8.32], [0.0, 1.42, 8.68], [1.97, 2.82, 10.04], [1.98, 0.03, 10.05], [1.98, 4.27, 11.27], [0.01, 1.42, 11.29], [0.0, 4.27, 11.48], [1.98, 2.84, 12.76], [1.98, 0.0, 12.76], [3.95, 1.42, 14.05], [3.95, 4.27, 14.22], [1.98, 1.42, 14.26], [1.98, 2.89, 15.47], [1.98, 5.64, 15.47], [3.95, 4.27, 16.83], [1.98, 4.27, 17.12], [1.98, 2.91, 18.39], [1.98, 5.63, 18.39], [3.95, 1.42, 18.55], [1.98, 4.27, 20.57], [0.0, 2.78, 20.73], [0.0, 0.06, 20.73], [0.0, 1.42, 22.01], [1.98, 1.42, 22.29], [3.95, 2.8, 23.65], [3.95, 0.05, 23.65], [0.0, 4.27, 24.86], [1.98, 1.42, 24.9], [1.98, 4.27, 25.08], [0.0, 2.84, 26.36], [0.0, 0.0, 26.36], [1.97, 1.4, 27.69], [1.96, 4.27, 28.03], [-0.01, 1.48, 27.81], [-0.01, 2.83, 29.11], [-0.01, 5.7, 29.11], [2.04, 4.27, 30.53], [-0.09, 4.27, 31.26], [0.24, 2.43, 31.73], [0.24, 6.1, 31.73], [2.11, 1.41, 30.76], [0.0, 9.95, 7.71], [1.98, 8.55, 7.2], [1.98, 5.66, 7.21], [1.98, 7.11, 8.32], [0.0, 7.11, 8.68], [1.97, 8.51, 10.04], [1.98, 5.72, 10.05], [1.98, 9.96, 11.27], [0.01, 7.11, 11.29], [0.0, 9.96, 11.48], [1.98, 8.53, 12.76], [1.98, 5.69, 12.76], [3.95, 7.11, 14.05], [3.95, 9.96, 14.22], [1.98, 7.11, 14.26], [1.98, 8.58, 15.47], [1.98, 11.33, 15.47], [3.95, 9.96, 16.83], [1.98, 9.96, 17.12], [1.98, 8.6, 18.39], [1.98, 11.32, 18.39], [3.95, 7.11, 18.55], [1.98, 9.96, 20.57], [0.0, 8.47, 20.73], [0.0, 5.75, 20.73], [0.0, 7.11, 22.01], [1.98, 7.11, 22.29], [3.95, 8.49, 23.65], [3.95, 5.74, 23.65], [0.0, 9.96, 24.86], [1.98, 7.11, 24.9], [1.98, 9.96, 25.08], [0.0, 8.53, 26.36], [0.0, 5.69, 26.36], [1.97, 7.13, 27.69], [1.96, 9.96, 27.76], [-0.01, 7.06, 27.81], [3.91, 8.52, 29.13], [3.91, 0.01, 29.13], [1.91, 9.96, 30.33], [3.92, 9.96, 30.64], [3.72, 8.67, 32.0], [3.72, 11.24, 32.0], [2.11, 7.12, 30.76], [0.52, 0.48, 46.58], [2.51, 2.37, 46.62], [0.53, 2.37, 44.94], [2.49, 0.47, 44.84], [0.52, 0.47, 42.92], [2.49, 2.37, 42.94], [0.52, 2.37, 41.09], [2.5, 0.47, 41.09], [0.52, 0.47, 39.21], [2.5, 2.37, 39.21], [0.52, 2.37, 37.39], [2.49, 0.47, 37.35], [0.56, 0.48, 35.43], [2.52, 2.37, 35.44], [0.5, 2.44, 33.64], [2.49, 0.46, 33.67], [0.52, 8.06, 46.58], [2.51, 9.95, 46.62], [0.53, 9.96, 44.94], [2.49, 8.06, 44.84], [0.52, 8.06, 42.92], [2.49, 9.95, 42.94], [0.52, 9.95, 41.09], [2.5, 8.06, 41.09], [0.52, 8.06, 39.21], [2.5, 9.95, 39.21], [0.52, 9.95, 37.39], [2.49, 8.06, 37.35], [0.57, 8.05, 35.43], [2.52, 9.95, 35.46], [0.49, 9.95, 33.63], [2.49, 8.07, 33.67], [0.52, 4.27, 46.58], [2.51, 6.16, 46.62], [0.53, 6.16, 44.94], [2.49, 4.26, 44.84], [0.52, 4.26, 42.92], [2.49, 6.16, 42.94], [0.52, 6.16, 41.09], [2.5, 4.26, 41.09], [0.52, 4.26, 39.21], [2.5, 6.16, 39.21], [0.52, 6.16, 37.39], [2.49, 4.26, 37.35], [0.52, 4.26, 35.47], [2.52, 6.16, 35.44], [0.5, 6.09, 33.64], [2.52, 4.26, 33.64]], "largest_force_eV_per_A": 0.052}, "notes_on_the_results": {"warnings": ["The Fermi level has reached r²SCAN's own conduction band, whose carriers hold it back, so the barriers are less sure. The edges are read just behind the relaxed atoms.", "The joined cell has rearranged, moving an atom of Sr in Sr₂Ta₂O₇ by 1.4 Å, and another search could end elsewhere."]}, "run_times": ["structure search with the learned potential PET-MAD and D3 (136 atoms): 304 s on 16 vCPUs (Intel Xeon).", "r²SCAN+rVV10 potentials and edges of a bulk crystal in our DFT code (22 atoms): 7 s on 16 vCPUs (AMD EPYC).", "HSE06 band edges of a bulk crystal in our DFT code (22 atoms): 16 s on 60 vCPUs (Intel Xeon).", "r²SCAN+rVV10 relaxation of a slab in our DFT code, 5 runs (48 to 136 atoms): 62 to 807 s each on 16 vCPUs (AMD EPYC, Intel Xeon).", "r²SCAN+rVV10 single point of a slab in our DFT code, 2 runs (136 atoms): 251 to 262 s each on 60 vCPUs (Intel Xeon).", "r²SCAN+rVV10 single point of a slab in our DFT code, 3 runs (48 to 88 atoms): 51 to 218 s each on 16 vCPUs (Intel Xeon)."]}